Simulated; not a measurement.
{"material": "Fm-3m GeTe(100) on P6₃mc BeO(10-10)", "family": "junctions of semiconductors and insulators", "design": {"substrate": "BeO", "film": "GeTe Fm-3m", "fit": 1}, "method": "One abrupt interface between two stoichiometric slabs in vacuum, at 0 K, with the film strained to the substrate. Indices are on the axes of each space group's standard setting. Each crystal was relaxed beforehand in r²SCAN+rVV10 in VASP. The learned potential PET-MAD ranked its faces and endings, and with D3 chose the arrangement, and but for magnetic metals and some other magnets set the film's thinning and inner displacements and each slab's far face, which DFT holds as they are. r²SCAN+rVV10 in our DFT code (PAW, 480 eV, dipole correction) relaxed up to 6 Å on each side of the interface, and the same atoms of each slab alone, for up to three pairs of endings. The values are those of the pair with the highest work of separation less the cost of its two cuts, which is the potential's less what the bare slabs gain in DFT. Band edges are those of the unstrained bulk crystals in HSE06, plus any spin–orbit shift from r²SCAN in VASP, lined up by the atoms' potentials in each slab's middle, and followed to the interface along any field there.", "check_against_measurements": {"summary": "The valence offsets were compared with published measurements on 103 pairs, whatever face was measured, and the conduction offsets on 40, many of them derived from measured gaps. They were 0.91 and 0.93 eV off (root mean square). Half of the valence offsets were within 0.38 eV, but 19 missed by over 1 eV, and the worst by 3.9 eV. Sorted afterwards, those with a face that is said to be made neutral by a partly filled plane, or with a warning of a field, did no better than predicting no change, and those with a gap of over 6 eV were about 1.2 eV off. The work and the dipole are unchecked. About a fifth of the library was added after this comparison: most of its magnets, ordered alloys and semimetals, every crystal of over 24 atoms, and those with Pr, Nd or a noble gas.", "properties": {"valence offset": {"bar": "missed, with a mean error in a change of 0.92 eV, against a bar of 0.35 and 1.76 for predicting no change", "least_change_taken_as_resolved": "0.95 eV"}, "conduction offset": {"bar": "missed, with a mean error in a change of 0.70 eV, against a bar of 0.35 and 1.42 for predicting no change", "least_change_taken_as_resolved": "0.95 eV"}}}, "known_limit": "Our DFT code often warns that a k-mesh, which is shifted off Γ, lacks the crystal's symmetry. For 107 bulk crystals with that warning, the HSE06 gaps were within 0.1 eV of VASP's. Its effect on the slabs is untested.", "warnings": ["Spin–orbit coupling may close or invert GeTe's gap, which these edges don't allow for, so they may be out by a few tenths of an eV.", "Nothing tests how far the two crystals would react in time, or whether this interface could be grown. Other faces, endings or oxygen contents can give very different values."], "substrate": {"formula": "BeO", "space_group": "P6_3mc", "lattice_lengths_A": [2.689, 2.689, 4.366], "face": "(10-10)", "cells_in_the_ending": 1, "outer_planes_before_relaxing": "BeO, BeO at 0.8 Å, BeO at 2.3 Å", "on_the_relaxed_bare_face": "each element's outermost atom lies at a depth of 0.0 Å for O and 0.2 Å for Be", "hse06_gap_eV": 9.59, "r2scan_rvv10_gap_without_spin_orbit_coupling_eV": 8.51, "spin_orbit_coupling_included": false, "bare_ionisation_energy_eV": 8.47, "bare_electron_affinity_eV": -1.12}, "film": {"formula": "GeTe", "space_group": "Fm-3m", "lattice_lengths_A": [5.945, 5.945, 5.945], "face": "(100)", "cells_in_the_ending": 1, "outer_planes_before_relaxing": "GeTe, GeTe at 3.0 Å", "on_the_relaxed_bare_face": "each element's outermost atom lies at a depth of 0.0 Å for Te and 0.2 Å for Ge", "note": "The lattice lengths are the unstrained crystal's, and the bare levels the strained film's.", "hse06_gap_eV": 0.28, "r2scan_rvv10_gap_without_spin_orbit_coupling_eV": 0.12, "spin_orbit_coupling_included": true, "bare_ionisation_energy_eV": 4.28, "bare_electron_affinity_eV": 3.99}, "fit": "2 cells of GeTe(100) on 3 of BeO(10-10), with [011] along [0001], in 35.2 Å² and 116 atoms; the film is strained by +3.9% and −4.1% in the plane and +0.2% along its normal", "values": {"valence_offset_eV": 4.13, "conduction_offset_eV": -5.19, "work_of_separation_J_per_m2": 0.54, "shortest_distance_across_A": 2.67, "interface_dipole_eV": -0.07, "alignment": "straddling (type I), with the lower conduction edge in GeTe and the higher valence edge in GeTe"}, "standard_errors": {}, "definitions": {"valence_offset_eV": "The film's valence edge less the substrate's.", "conduction_offset_eV": "The film's conduction edge less the substrate's.", "work_of_separation_J_per_m2": "The energy to part the interface into two relaxed slabs, with the film still strained.", "shortest_distance_across_A": "The shortest distance between an atom of the substrate and one of the film.", "interface_dipole_eV": "How far joining raises the film's levels against the substrate's, from where a common vacuum level puts them."}, "search": ["the learned potential PET-MAD, with D3's dispersion, relaxed 32 placings, and has a work of separation of 0.62 J/m² for this one", "BeO ends, before relaxing and in one cell of its face, in BeO, BeO at 0.8 Å, BeO at 2.3 Å", "GeTe ends, before relaxing and in one cell of its face, in GeTe, GeTe at 3.0 Å"], "other_endings": [], "bonding": "shortest distance across 2.67 Å (Ge–O, the film's atom first); contacts within 1.17 times their covalent radii and 0.7 Å of both atoms' shortest: none", "structure": {"cell_A": [[0.0, 4.366, 0.0], [-8.066, 0.0, 0.0], [0.0, 0.0, 51.2]], "symbols": "Be O Be O Be O Be O Be O Be O Be O Be O Be O Be O Be O Be O Be O Be O Be O Be O Be O Be O Be O Be O Be O Be O Be O Be O Be O Be O Be O Be O Be O Be O Be O Be O Be O Be O Be O Be O Be O Be O Be O Be O Be O Be O Ge Te Ge Te Ge Te Ge Te Ge Te Ge Te Ge Te Ge Te Ge Te Ge Te Ge Te Ge Te Ge Te Ge Te Ge Te Ge Te", "substrate_atoms": 84, "positions_from_the_learned_potential_A": [[-2.69, 4.23, 6.77], [-2.69, 2.74, 6.55], [-4.03, 2.2, 7.19], [-4.04, 0.54, 7.25], [-4.03, 4.35, 8.88], [-4.03, 2.72, 8.84], [-2.69, 2.19, 9.6], [-2.69, 0.54, 9.6], [-2.69, 4.37, 11.16], [-2.69, 2.72, 11.16], [-4.03, 2.18, 11.93], [-4.03, 0.53, 11.93], [-4.03, 4.37, 13.49], [-4.03, 2.72, 13.49], [-2.69, 2.18, 14.26], [-2.69, 0.53, 14.26], [-2.69, 4.37, 15.81], [-2.69, 2.72, 15.81], [-4.03, 2.18, 16.59], [-4.03, 0.53, 16.59], [-4.03, 0.01, 18.14], [-4.04, 2.72, 18.15], [-5.38, 2.17, 18.88], [-5.38, 0.54, 18.9], [-2.71, 0.01, 20.53], [-2.68, 2.73, 20.48], [-4.03, 2.08, 21.05], [-4.04, 0.57, 21.19], [-0.0, 4.23, 6.77], [-0.0, 2.74, 6.55], [-1.35, 2.2, 7.19], [-1.35, 0.54, 7.25], [-1.34, 4.35, 8.88], [-1.35, 2.72, 8.84], [-0.0, 2.19, 9.6], [-0.0, 0.54, 9.6], [-0.0, 4.37, 11.16], [-0.0, 2.72, 11.16], [-1.34, 2.18, 11.93], [-1.34, 0.53, 11.93], [-1.34, 4.37, 13.49], [-1.34, 2.72, 13.49], [-0.0, 2.18, 14.26], [-0.0, 0.53, 14.26], [-0.0, 4.37, 15.81], [-0.0, 2.72, 15.81], [-1.34, 2.18, 16.59], [-1.34, 0.53, 16.59], [-1.34, 0.01, 18.14], [-1.34, 2.72, 18.15], [-2.69, 2.17, 18.86], [-2.68, 0.54, 18.92], [-8.05, 0.02, 20.52], [-0.01, 2.73, 20.48], [-1.34, 2.06, 20.94], [-1.34, 0.56, 21.25], [-5.38, 4.23, 6.77], [-5.38, 2.74, 6.55], [-6.72, 2.2, 7.19], [-6.72, 0.54, 7.25], [-6.72, 4.35, 8.88], [-6.72, 2.72, 8.84], [-5.38, 2.19, 9.6], [-5.38, 0.54, 9.6], [-5.38, 4.37, 11.16], [-5.38, 2.72, 11.16], [-6.72, 2.18, 11.93], [-6.72, 0.53, 11.93], [-6.72, 4.37, 13.49], [-6.72, 2.72, 13.49], [-5.38, 2.18, 14.26], [-5.38, 0.53, 14.26], [-5.38, 4.37, 15.81], [-5.38, 2.72, 15.81], [-6.72, 2.18, 16.59], [-6.72, 0.53, 16.59], [-6.72, 0.01, 18.14], [-6.72, 2.72, 18.15], [-8.06, 2.17, 18.86], [-0.01, 0.54, 18.92], [-5.38, 0.02, 20.51], [-5.38, 2.73, 20.52], [-6.73, 2.08, 21.07], [-6.72, 0.57, 21.18], [-3.27, 2.92, 44.49], [-5.28, 0.4, 44.65], [-5.28, 0.66, 41.79], [-3.26, 2.6, 41.7], [-3.26, 2.73, 38.67], [-5.28, 0.55, 38.67], [-5.28, 0.55, 35.7], [-3.26, 2.73, 35.7], [-3.26, 2.73, 32.72], [-5.28, 0.55, 32.72], [-5.28, 0.55, 29.74], [-3.26, 2.73, 29.74], [-3.25, 2.58, 26.68], [-5.28, 0.66, 26.71], [-5.28, 0.38, 23.87], [-3.28, 2.86, 23.84], [-7.3, 2.92, 44.49], [-1.25, 0.4, 44.65], [-1.25, 0.66, 41.79], [-7.3, 2.6, 41.7], [-7.3, 2.73, 38.67], [-1.25, 0.55, 38.67], [-1.25, 0.55, 35.7], [-7.3, 2.73, 35.7], [-7.3, 2.73, 32.72], [-1.25, 0.55, 32.72], [-1.25, 0.55, 29.74], [-7.3, 2.73, 29.74], [-7.31, 2.58, 26.67], [-1.25, 0.66, 26.73], [-1.25, 0.38, 23.71], [-7.28, 2.87, 23.82]], "relaxed_positions_A": [[-2.69, 4.23, 6.77], [-2.69, 2.74, 6.55], [-4.03, 2.2, 7.19], [-4.04, 0.54, 7.25], [-4.03, 4.35, 8.88], [-4.03, 2.72, 8.84], [-2.69, 2.19, 9.6], [-2.69, 0.54, 9.6], [-2.69, 4.37, 11.16], [-2.69, 2.72, 11.16], [-4.03, 2.18, 11.93], [-4.03, 0.53, 11.93], [-4.03, 4.37, 13.49], [-4.03, 2.72, 13.49], [-2.69, 2.18, 14.26], [-2.69, 0.53, 14.26], [-2.69, 4.37, 15.81], [-2.69, 2.72, 15.81], [-4.03, 2.18, 16.59], [-4.03, 0.53, 16.59], [-4.03, 0.01, 18.15], [-4.04, 2.72, 18.15], [-5.38, 2.17, 18.91], [-5.38, 0.54, 18.91], [-2.7, 0.01, 20.55], [-2.68, 2.72, 20.48], [-4.02, 2.08, 21.07], [-4.04, 0.57, 21.19], [-0.0, 4.23, 6.77], [-0.0, 2.74, 6.55], [-1.35, 2.2, 7.19], [-1.35, 0.54, 7.25], [-1.34, 4.35, 8.88], [-1.35, 2.72, 8.84], [-0.0, 2.19, 9.6], [0.0, 0.54, 9.6], [0.0, 4.37, 11.16], [0.0, 2.72, 11.16], [-1.34, 2.18, 11.93], [-1.34, 0.53, 11.93], [-1.34, 4.37, 13.49], [-1.34, 2.72, 13.49], [0.0, 2.18, 14.26], [0.0, 0.53, 14.26], [0.0, 4.37, 15.81], [0.0, 2.72, 15.81], [-1.34, 2.18, 16.59], [-1.34, 0.53, 16.59], [-1.34, 0.01, 18.15], [-1.34, 2.72, 18.14], [-2.69, 2.17, 18.88], [-2.68, 0.54, 18.91], [-8.05, 0.01, 20.55], [-0.01, 2.72, 20.48], [-1.34, 2.06, 20.99], [-1.34, 0.56, 21.23], [-5.38, 4.23, 6.77], [-5.38, 2.74, 6.55], [-6.72, 2.2, 7.19], [-6.72, 0.54, 7.25], [-6.72, 4.35, 8.88], [-6.72, 2.72, 8.84], [-5.38, 2.19, 9.6], [-5.38, 0.54, 9.6], [-5.38, 4.37, 11.16], [-5.38, 2.72, 11.16], [-6.72, 2.18, 11.93], [-6.72, 0.53, 11.93], [-6.72, 4.37, 13.49], [-6.72, 2.72, 13.49], [-5.38, 2.18, 14.26], [-5.38, 0.53, 14.26], [-5.38, 4.37, 15.81], [-5.38, 2.72, 15.81], [-6.72, 2.18, 16.59], [-6.72, 0.53, 16.59], [-6.72, 0.01, 18.15], [-6.72, 2.72, 18.15], [-8.06, 2.17, 18.88], [-0.01, 0.54, 18.91], [-5.38, 0.02, 20.54], [-5.38, 2.72, 20.52], [-6.73, 2.08, 21.09], [-6.72, 0.57, 21.18], [-3.28, 2.95, 44.53], [-5.3, 0.42, 44.69], [-5.29, 0.69, 41.84], [-3.27, 2.63, 41.75], [-3.28, 2.76, 38.72], [-5.29, 0.57, 38.72], [-5.29, 0.57, 35.74], [-3.28, 2.76, 35.74], [-3.28, 2.76, 32.77], [-5.29, 0.57, 32.77], [-5.29, 0.57, 29.79], [-3.28, 2.76, 29.79], [-3.27, 2.52, 26.74], [-5.29, 0.58, 26.78], [-5.3, 0.36, 23.99], [-3.29, 2.81, 23.86], [-7.31, 2.95, 44.53], [-1.26, 0.42, 44.69], [-1.26, 0.69, 41.84], [-7.31, 2.63, 41.75], [-7.31, 2.76, 38.72], [-1.26, 0.57, 38.72], [-1.26, 0.57, 35.74], [-7.31, 2.76, 35.74], [-7.31, 2.76, 32.77], [-1.26, 0.57, 32.77], [-1.26, 0.57, 29.79], [-7.31, 2.76, 29.79], [-7.32, 2.51, 26.74], [-1.26, 0.57, 26.77], [-1.27, 0.37, 23.9], [-7.3, 2.81, 23.85]], "largest_force_eV_per_A": 0.035}, "run_times": ["structure search with the learned potential PET-MAD and D3 (116 atoms): 260 s on 16 vCPUs (Intel Xeon).", "r²SCAN+rVV10 potentials and edges of a bulk crystal in our DFT code, 2 runs (2 to 4 atoms): 3 s each on 16 vCPUs (AMD EPYC).", "HSE06 band edges of a bulk crystal in our DFT code, 2 runs (2 to 4 atoms): 4 to 5 s each on 16 vCPUs (AMD EPYC).", "r²SCAN+rVV10 relaxation of a slab in our DFT code, 3 runs (32 to 116 atoms): 27 to 343 s each on 16 vCPUs (AMD EPYC).", "r²SCAN+rVV10 single point of a slab in our DFT code, 3 runs (32 to 116 atoms): 21 to 123 s each on 16 vCPUs (AMD EPYC)."]}